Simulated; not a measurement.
{"formula": "Hf4NSe5", "space_group": "C2/m", "property": "Bader charges", "method": {"name": "r²SCAN, with Bader's analysis of the density", "program": "our DFT code", "known_error": "In our tests on over 100 crystals, our DFT code's and VASP's mean charges of an element differed by 0.01 e in the median, and by about 0.3 e at most, in perchlorates, where our DFT code's match a calculation with all the electrons."}, "notes": ["Sites are numbered by element in the order of the structure's list, and are given only where an element's atoms differ by 0.05 e or more.", "A Bader charge is not an oxidation state: in a salt it's usually smaller, and in an alloy it also counts how the atoms share the space.", "Our own script averages the atoms' charges, and gives any maximum of the density on a bond between two like atoms of a non-metal or metalloid to those atoms.", "Electrons between the atoms, as in an electride, count as an atom's unless the density has a maximum there.", "The values leave out spin–orbit coupling."], "values": {"mean_charges_e": {"Hf": 1.88, "N": -2.06, "Se": -1.09}, "charges_of_unlike_sites_e": {"Hf1": 1.92, "Hf2": 1.84, "Se1": -1.16, "Se2": -1.12, "Se3": -1.02}, "mean_basin_volumes_Å3": {"Hf": 13.2, "N": 13.9, "Se": 27.8}}, "structure": {"cell": {"a": 16.106, "b": 3.576, "c": 7.326, "beta": 102.66}, "sites": [["Hf", "4i", 0.1426, 0, 0.0708], ["Hf", "4i", 0.5007, 0, 0.7843], ["N", "2a", 0, 0, 0], ["Se", "2c", 0, 0, 0.5], ["Se", "4i", 0.3301, 0, 0.178], ["Se", "4i", 0.3353, 0, 0.6625]], "relaxed_in": "r²SCAN", "starting_structure": "a guess, made by putting other elements into a known structure and scaling its cell"}, "ground_state": {"method": "r²SCAN", "program": "our DFT code", "energy_above_hull_meV_per_atom": 106, "magnetic_order": "none"}, "run_times": {"this_property": ["Our DFT code, r²SCAN single point with Bader charges (10 atoms, 450 k-points): 24 s on 16 vCPUs (Intel Xeon)."]}}